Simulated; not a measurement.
{"formula": "Pd2PTe2", "space_group": "P6_3/mmc", "property": "electric field gradients and quadrupole couplings", "method": {"name": "r²SCAN+rVV10", "program": "dft", "known_error": "In our tests on 74 crystals, 83 quadrupole couplings of various elements lay typically 10% from the measured ones, and within 25% four times in five, though small ones can be far off."}, "notes": ["The gradients are for atoms at rest. Vzz is the tensor's principal value of largest size.", "Spin–orbit coupling is left out, which can move the gradients at and beside Te. In our tests it moved some heavy elements' by next to nothing, and Bi's in Bi₂Se₃ by over half."], "caution": "Some of these results are doubtful; see the notes after them.", "structure": {"cell": {"a": 3.877, "c": 15.957}, "sites": [["P", "2c", "1/3", "2/3", 0.25], ["Pd", "4e", 0, 0, 0.167], ["Te", "4f", "1/3", "2/3", 0.5775]], "relaxed_in": "r²SCAN+rVV10", "starting_structure": "a guess, made by putting other elements into a known structure and scaling its cell"}, "values": {"sites": {"P": {"Vzz_1e21_V_per_m2": 3.4, "asymmetry": 0.0, "Vzz_axis": "along c"}, "Pd": {"Vzz_1e21_V_per_m2": null}, "Te": {"Vzz_1e21_V_per_m2": 9.29, "asymmetry": 0.0}}}, "ground_state": {"method": "r²SCAN+rVV10", "program": "dft", "energy_above_hull_meV_per_atom": 165, "magnetic_order": "none"}, "notes_on_the_results": {"notes": ["In 10²¹ V/m², Vzz comes out as −0.51 (asymmetry 0.00) at Pd. That isn't given as a value, since it's what is left of large parts that cancel, on which our codes have disagreed.", "By Löwdin's projections, P's p orbital along the axis of Vzz holds 1.11 electrons, and the two across it 1.22 each on average. These counts move charge from anions to cations, so they compare only between sites with like neighbours, and to about 0.03 electron. In our tests an imbalance of under 0.2 electron followed the gradient poorly.", "At Te, a coarser mesh of k-points may change the gradient by up to a quarter, or by 0.04 × 10²¹ V/m² where it is small."]}, "run_times": {"this_property": ["r²SCAN+rVV10 single point with electric field gradients, 2 runs (10 atoms): 11 s (1,024 k-points) and 16 s (2,646 k-points) on 16 vCPUs (AMD EPYC).", "r²SCAN+rVV10 single point (10 atoms, 676 k-points): 32 s on 4 vCPUs (AMD EPYC).", "Together these used 9.3 vCPU-minutes."]}}